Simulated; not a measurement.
{"property": "segregation of a dopant, solute or vacancy to a planar fault", "host": "MoSi2", "host_structure": "C11b", "fault": "stacking fault on (1 1 0), with a shift of 1/4[1 -1 1]", "guest": "Al on a site of Mo", "series": ["Guests on sites of Mo at the stacking fault on (1 1 0), with a shift of 1/4[1 -1 1] in C11b MoSi2"], "definition": "A segregation energy is that of the cell with the guest at a site, less that with it at the reference, 12.4 Å from the fault's middle. A negative one means that the fault binds the guest.", "method": "r²SCAN, with plane waves and PAW, in a fixed periodic cell of 132 sites, in which the faults lie 25 Å apart and the guest 9.0 Å from its images. The learned potential PET-MAD, which knows no charge, relaxed 15 starts, with the guest or its neighbours pushed off each site. r²SCAN relaxed every atom, from each ideal site, keeping each start's symmetry. The plane waves faded out smoothly about a cutoff of 450 eV, with Gaussian smearing of 0.2 eV, and energies are taken to zero width. It was relaxed on 3×3×1 k-points, and its energy is on 8×8×2. The DFT code's search for lower electronic states ran on each final structure, on the coarser mesh, and included magnetic ones. PBEsol and RPBE repeated the main sites as single points on r²SCAN's structures, at 300 and 300 eV. The structures were scaled by 0.998 for PBEsol and 1.010 for RPBE, which brings the pure host to that functional's own volume. There is no spin–orbit coupling, and no vibration or temperature. Neighbours are listed out to 3.14 Å, or to 1.22 times the nearest one's distance if that is more.", "known_errors": "These segregation energies haven't been checked against measurements. Wider or longer cells, or denser k-meshes, moved the energies of ten substitutional solutes in nonmagnetic elemental metals by 0.005 eV (5%) on average, and at most by 0.02. Larger cells weren't tried in compounds. A search with three times the starts and no symmetry changed one of 13 cases drawn at random, none of them an interstitial, by over 0.01 eV. That was Ni in TiN, by 0.06, which can leave its site in several directions. A metal's expansion is an estimate, corrected by the finer mesh's stress and a guessed stiffness, and can differ by 0.05 Å from its relaxed structure's.", "segregation_energy_on_the_site_nearest_the_fault's_middle_eV": {"r2SCAN": -0.184, "PBEsol": -0.104, "RPBE": -0.12}, "agreement": "The methods agree on the sign. They span 0.08, or 59% of their mean size.", "sites": [{"height_ang": -1.1, "segregation_energy_eV": {"r2SCAN": -0.184, "PBEsol": -0.104, "RPBE": -0.12}, "r2SCAN": {"without_the_guest": {"neighbours_ang": "2 Si at 2.573, 4 Si at 2.595, 2 Si at 2.606, 2 Si at 2.630", "bader_charge_e": 0.14}, "neighbours_ang": "2 Si at 2.567, 2 Si at 2.580, 4 Si at 2.586, 2 Si at 2.694", "move_off_the_site_ang": 0.04, "bader_charge_e": 2.26, "segregation_on_the_coarser_mesh_eV": -0.258}}, {"height_ang": -3.35, "segregation_energy_eV": {"r2SCAN": -0.165, "PBEsol": -0.134, "RPBE": -0.148}, "r2SCAN": {"without_the_guest": {"neighbours_ang": "2 Si at 2.596, 2 Si at 2.601, 2 Si at 2.607, 2 Si at 2.612, 2 Si at 2.623", "bader_charge_e": 0.16}, "neighbours_ang": "2 Si at 2.617, 2 Si at 2.627, 3 Si at 2.645, 1 Si at 2.648, 2 Si at 2.718, 2 Mo at 3.117", "move_off_the_site_ang": 0.1, "bader_charge_e": 2.11, "segregation_on_the_coarser_mesh_eV": -0.158}}, {"height_ang": -5.61, "segregation_energy_eV": {"r2SCAN": 0.02}, "r2SCAN": {"without_the_guest": {"neighbours_ang": "2 Si at 2.597, 4 Si at 2.603, 2 Si at 2.609, 2 Si at 2.624", "bader_charge_e": 0.16}, "neighbours_ang": "2 Si at 2.630, 4 Si at 2.659, 4 Si at 2.669, 2 Mo at 3.167, 2 Mo at 3.200", "move_off_the_site_ang": 0.02, "bader_charge_e": 2.1, "segregation_on_the_coarser_mesh_eV": 0.03}}, {"height_ang": -10.15, "segregation_energy_eV": {"r2SCAN": 0.005}, "r2SCAN": {"without_the_guest": {"neighbours_ang": "8 Si at 2.604, 2 Si at 2.622", "bader_charge_e": 0.16}, "neighbours_ang": "2 Si at 2.630, 4 Si at 2.659, 2 Si at 2.673, 2 Si at 2.678, 2 Mo at 3.175, 2 Mo at 3.190", "move_off_the_site_ang": 0.01, "bader_charge_e": 2.09, "segregation_on_the_coarser_mesh_eV": 0.006}}, {"height_ang": -12.41, "role": "the reference", "stands_at_eV": 0.0, "r2SCAN": {"without_the_guest": {"neighbours_ang": "8 Si at 2.604, 2 Si at 2.622", "bader_charge_e": 0.16}, "neighbours_ang": "2 Si at 2.631, 4 Si at 2.659, 4 Si at 2.677, 4 Mo at 3.182", "move_off_the_site_ang": 0.0, "bader_charge_e": 2.09}}], "relaxation_volume_at_the_reference_from_the_cell's_pressure_r2SCAN_ang3": 3.0, "clean_fault_r2SCAN": {"energy_mJ_per_m2": 323, "expansion_along_the_normal_ang": -0.08, "volume_for_each_site_ang3": 13.32}, "perfect_crystal_r2SCAN": {"space_group": "I4/mmm (139)", "unstrained_cell_to_which_the_indices_refer": {"a_ang": 3.202, "b_ang": 3.202, "c_ang": 7.818, "alpha": 90.0, "beta": 90.0, "gamma": 90.0}, "bulk_modulus_at_fixed_shape_and_sites_GPa": 222}, "structures_r2SCAN": {"about": "The atoms are those nearest the guest, in Å from it, with z along the fault's normal.", "cell_ang": [[9.035, 0.0, 0.0], [4.496, 7.837, 0.0], [-2.259, 0.0, 24.824]], "at_a_height_of_-1.1_ang": ["Al 0.000 0.000 0.000", "Si -1.135 -0.652 -2.208", "Si 1.135 0.652 -2.209", "Si -0.017 -2.580 0.028", "Si 0.017 2.581 0.028", "Si -2.218 -1.327 0.042", "Si 2.218 1.328 0.042", "Si 0.013 -1.319 2.225", "Si -0.013 1.320 2.225", "Si 2.329 -1.353 0.032", "Si -2.330 1.353 0.032", "Mo -1.148 1.953 -2.208", "Mo 1.148 -1.953 -2.208", "Mo 2.252 0.009 2.240", "Mo -2.253 -0.007 2.240", "Si -1.127 -3.271 -2.226", "Si 1.127 3.271 -2.227", "Si 2.270 2.600 2.257", "Si -2.271 -2.599 2.257", "Si 2.252 -2.611 2.262", "Si -3.413 0.651 -2.223", "Si -2.253 2.612 2.262", "Si 3.414 -0.652 -2.224", "Mo 0.000 0.000 -4.473", "Mo -3.385 -1.967 -2.226", "Mo 3.386 1.967 -2.226", "Mo -2.248 -3.918 0.028", "Mo -4.518 0.001 0.045", "Si -1.149 0.651 4.492", "Si 1.148 -0.649 4.492"], "at_the_reference": ["Al 0.000 0.000 0.000", "Si -2.277 -1.319 0.000", "Si 2.277 1.319 0.000", "Si -0.032 2.658 0.000", "Si -2.290 1.351 0.000", "Si 2.290 -1.351 0.000", "Si 0.032 -2.658 0.000", "Si -1.124 -0.651 2.340", "Si -1.125 -0.651 -2.340", "Si 1.125 0.651 2.340", "Si 1.124 0.651 -2.340", "Mo -1.127 1.946 2.251", "Mo -1.127 1.946 -2.251", "Mo 1.127 -1.946 2.251", "Mo 1.127 -1.946 -2.251", "Si -3.403 0.649 2.275", "Si 1.131 3.275 -2.275", "Si -1.131 -3.275 2.275", "Si 3.403 -0.649 -2.275", "Si 1.131 3.275 2.276", "Si -3.404 0.649 -2.276", "Si 3.404 -0.649 2.276", "Si -1.131 -3.275 -2.276", "Mo -3.371 -1.953 2.267", "Mo -3.372 -1.953 -2.267", "Mo 3.372 1.953 2.267", "Mo 3.371 1.953 -2.267", "Mo 2.248 3.918 0.000", "Mo 4.517 0.000 0.000", "Mo 0.000 0.000 -4.545"]}, "run_times": ["r²SCAN relaxation of the perfect crystal, in the DFT code (3 atoms): 56 s on 8 vCPUs (AMD EPYC).", "a search of a boundary's structures on the learned potential PET-MAD (33 atoms): 34 s on 16 vCPUs (Intel Xeon).", "r²SCAN relaxation of a fault, with single points of it and of the perfect crystal, in the DFT code (33 atoms): 749 s on 16 vCPUs (AMD EPYC).", "a search of a guest's sites and forms on the learned potential PET-MAD (132 atoms): 47 s on 16 vCPUs (AMD EPYC).", "r²SCAN runs of the wide cell without a guest, in the DFT code, 2 runs (132 atoms): 117 to 306 s each on 16 vCPUs (AMD EPYC).", "r²SCAN relaxation and single point of a guest at one site, in the DFT code, 5 runs (132 atoms): 1,061 to 3,534 s each on 16 vCPUs (Intel Xeon).", "PBEsol search for the perfect crystal's volume, in the DFT code (3 atoms): 12 s on 8 vCPUs (AMD EPYC).", "PBEsol single points on r²SCAN's structures, in the DFT code, 3 runs (132 atoms): 138 to 362 s each on 16 vCPUs (AMD EPYC, Intel Xeon 6975P-C).", "RPBE search for the perfect crystal's volume, in the DFT code (3 atoms): 15 s on 8 vCPUs (AMD EPYC).", "RPBE single points on r²SCAN's structures, in the DFT code, 3 runs (132 atoms): 354 to 853 s each on 16 vCPUs (Intel Xeon)."]}